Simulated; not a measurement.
{"formula": "Y8RuAl3", "space_group": "P6_3mc", "property": "Bader charges", "method": {"name": "r²SCAN, with Bader's analysis of the density", "program": "our DFT code", "known_error": "In our tests on over 100 crystals, our DFT code's and VASP's mean charges of an element differed by 0.01 e in the median, and by about 0.3 e at most, in perchlorates, where our DFT code's match a calculation with all the electrons."}, "notes": ["Sites are numbered by element in the order of the structure's list, and are given only where an element's atoms differ by 0.05 e or more.", "A Bader charge is not an oxidation state: in a salt it's usually smaller, and in an alloy it also counts how the atoms share the space.", "Our own script averages the atoms' charges, and gives any maximum of the density on a bond between two like atoms of a non-metal or metalloid to those atoms.", "Electrons between the atoms, as in an electride, count as an atom's unless the density has a maximum there."], "values": {"mean_charges_e": {"Y": 1.27, "Ru": -3.23, "Al": -2.32}, "charges_of_unlike_sites_e": {"Y1": 1.34, "Y2": 1.27, "Y3": 1.24, "Y4": 1.28}, "mean_basin_volumes_Å3": {"Y": 19.6, "Ru": 39.4, "Al": 40.3}}, "structure": {"cell": {"a": 10.263, "c": 6.949}, "sites": [["Y", "2a", 0, 0, 0], ["Y", "2b", "1/3", "2/3", 0.1101], ["Y", "6c", 0.1741, 0.8259, 0.7772], ["Y", "6c", 0.4672, 0.5328, 0.4817], ["Ru", "2b", "1/3", "2/3", 0.7099], ["Al", "6c", 0.1625, 0.8375, 0.2404]], "relaxed_in": "r²SCAN", "starting_structure": "a guess, made by putting other elements into another crystal's structure, and relaxing or resizing it with learned potentials"}, "ground_state": {"method": "r²SCAN", "program": "our DFT code", "energy_above_hull_meV_per_atom": 2, "magnetic_order": "none"}, "run_times": {"this_property": ["Our DFT code, r²SCAN single point with Bader charges (24 atoms, 175 k-points): 52 s on 16 vCPUs (Intel Xeon)."]}}